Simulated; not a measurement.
{"series": "Ordered monolayers: R = dodecyl; bare Co(0001); 3.81 molecules per nm²", "what_changes": "the head", "about": "These values are gathered from the members' own records, and the series may have further members that aren't given here. A pair of members is compared in the methods that have both. The methods disagree on it if two put it in opposite orders, each by more than any stated margin, and it's otherwise too close to tell if one is within that margin. Signs are counted likewise. A percentage is null where the mean size is within the margin. Agreement between methods doesn't show that they're right.", "quantities": [{"quantity": "the energy of the equation, per molecule, in eV", "methods_and_checks": ["Plane-wave PAW DFT in VASP 6.6.1, at 0 K with no vibrations. rev-vdW-DF2 relaxed the structures, and r²SCAN+rVV10, optB88-vdW and BEEF-vdW are single points on those. These calculations missed our marks against measured monolayers, as their changes of work function are off by 69 to 87%, mostly too negative, and their energies are unchecked. A second, harder search of 55 random layers found a packing over 0.1 eV lower for 3 of them, by up to 0.3 eV (16%). It moved their changes of work function, which depend strongly on the packing, by about 0.14 eV (12%) on average, and by up to 1.6 eV."], "members": [{"member": "R–COOH → RCOO* + ½ H₂", "rev-vdW-DF2": -1.97, "r²SCAN+rVV10": -2.02, "optB88-vdW": -2.45, "BEEF-vdW": -1.61}, {"member": "R–C≡CH → RCC* + ½ H₂", "rev-vdW-DF2": -3.0, "r²SCAN+rVV10": -2.96, "optB88-vdW": -3.19, "BEEF-vdW": -2.04}, {"member": "R–NH₂ → RNH₂*", "rev-vdW-DF2": -1.73, "r²SCAN+rVV10": -1.85, "optB88-vdW": -2.14, "BEEF-vdW": -0.93}, {"member": "R–OH → RO* + ½ H₂", "rev-vdW-DF2": -1.72, "r²SCAN+rVV10": -1.81, "optB88-vdW": -2.14, "BEEF-vdW": -1.29}, {"member": "R–PO(OH)₂ → RPO₃* + H₂", "rev-vdW-DF2": -1.82, "r²SCAN+rVV10": -1.88, "optB88-vdW": -2.31, "BEEF-vdW": -1.24}, {"member": "R–PO(OH)₂ → RPO₃H* + ½ H₂", "rev-vdW-DF2": -2.54, "r²SCAN+rVV10": -2.82, "optB88-vdW": -3.07, "BEEF-vdW": -1.65}, {"member": "R–SH → RS* + ½ H₂", "rev-vdW-DF2": -2.66, "r²SCAN+rVV10": -2.7, "optB88-vdW": -2.97, "BEEF-vdW": -1.92}, {"member": "R–SO₃H → RSO₃* + ½ H₂", "rev-vdW-DF2": -2.14, "r²SCAN+rVV10": -2.32, "optB88-vdW": -2.69, "BEEF-vdW": -1.45}], "agreement": {"margin": 0.1, "all methods": {"on_each_member's_sign": {"agree": 8, "disagree": 0}, "on_each_pair's_order": {"agree": 22, "disagree": 2, "too_close_to_tell": 4}}, "r²SCAN+rVV10 against rev-vdW-DF2": {"on_each_member's_sign": {"agree": 8, "disagree": 0}, "on_each_pair's_order": {"agree": 24, "disagree": 1, "too_close_to_tell": 3}, "mean_difference": -0.0975, "mean_absolute_difference_as_percent_of_the_mean_size": 4.9, "mean_absolute_difference_in_changes_between_members_as_percent_of_their_mean_size": 19.9}, "optB88-vdW against rev-vdW-DF2": {"on_each_member's_sign": {"agree": 8, "disagree": 0}, "on_each_pair's_order": {"agree": 24, "disagree": 0, "too_close_to_tell": 4}, "mean_difference": -0.422, "mean_absolute_difference_as_percent_of_the_mean_size": 19.2, "mean_absolute_difference_in_changes_between_members_as_percent_of_their_mean_size": 24.6}, "BEEF-vdW against rev-vdW-DF2": {"on_each_member's_sign": {"agree": 8, "disagree": 0}, "on_each_pair's_order": {"agree": 23, "disagree": 1, "too_close_to_tell": 4}, "mean_difference": 0.681, "mean_absolute_difference_as_percent_of_the_mean_size": 31.0, "mean_absolute_difference_in_changes_between_members_as_percent_of_their_mean_size": 45.2}}}, {"quantity": "the change of work function, in eV", "methods_and_checks": ["Plane-wave PAW DFT in VASP 6.6.1, at 0 K with no vibrations. rev-vdW-DF2 relaxed the structures, and r²SCAN+rVV10, optB88-vdW and BEEF-vdW are single points on those. These calculations missed our marks against measured monolayers, as their changes of work function are off by 69 to 87%, mostly too negative, and their energies are unchecked. A second, harder search of 55 random layers found a packing over 0.1 eV lower for 3 of them, by up to 0.3 eV (16%). It moved their changes of work function, which depend strongly on the packing, by about 0.14 eV (12%) on average, and by up to 1.6 eV."], "members": [{"member": "R–COOH → RCOO* + ½ H₂", "rev-vdW-DF2": -1.41, "r²SCAN+rVV10": -1.48, "optB88-vdW": -1.37, "BEEF-vdW": -1.25}, {"member": "R–C≡CH → RCC* + ½ H₂", "rev-vdW-DF2": -1.18, "r²SCAN+rVV10": -1.24, "optB88-vdW": -1.15, "BEEF-vdW": -1.01}, {"member": "R–NH₂ → RNH₂*", "rev-vdW-DF2": -2.59, "r²SCAN+rVV10": -2.66, "optB88-vdW": -2.58, "BEEF-vdW": -2.52}, {"member": "R–OH → RO* + ½ H₂", "rev-vdW-DF2": -1.83, "r²SCAN+rVV10": -1.91, "optB88-vdW": -1.8, "BEEF-vdW": -1.69}, {"member": "R–PO(OH)₂ → RPO₃* + H₂", "rev-vdW-DF2": -0.88, "r²SCAN+rVV10": -0.81, "optB88-vdW": -0.81, "BEEF-vdW": -0.63}, {"member": "R–PO(OH)₂ → RPO₃H* + ½ H₂", "rev-vdW-DF2": -1.48, "r²SCAN+rVV10": -1.56, "optB88-vdW": -1.43, "BEEF-vdW": -1.33}, {"member": "R–SH → RS* + ½ H₂", "rev-vdW-DF2": -1.79, "r²SCAN+rVV10": -1.88, "optB88-vdW": -1.75, "BEEF-vdW": -1.62}, {"member": "R–SO₃H → RSO₃* + ½ H₂", "rev-vdW-DF2": -0.53, "r²SCAN+rVV10": -0.58, "optB88-vdW": -0.47, "BEEF-vdW": -0.36}], "agreement": {"margin": 0.3, "all methods": {"on_each_member's_sign": {"agree": 8, "disagree": 0}, "on_each_pair's_order": {"agree": 21, "disagree": 0, "too_close_to_tell": 7}}, "r²SCAN+rVV10 against rev-vdW-DF2": {"on_each_member's_sign": {"agree": 8, "disagree": 0}, "on_each_pair's_order": {"agree": 22, "disagree": 0, "too_close_to_tell": 6}, "mean_difference": -0.0538, "mean_absolute_difference_as_percent_of_the_mean_size": 4.9, "mean_absolute_difference_in_changes_between_members_as_percent_of_their_mean_size": 6.3}, "optB88-vdW against rev-vdW-DF2": {"on_each_member's_sign": {"agree": 8, "disagree": 0}, "on_each_pair's_order": {"agree": 23, "disagree": 0, "too_close_to_tell": 5}, "mean_difference": 0.0412, "mean_absolute_difference_as_percent_of_the_mean_size": 2.8, "mean_absolute_difference_in_changes_between_members_as_percent_of_their_mean_size": 3.0}, "BEEF-vdW against rev-vdW-DF2": {"on_each_member's_sign": {"agree": 8, "disagree": 0}, "on_each_pair's_order": {"agree": 21, "disagree": 0, "too_close_to_tell": 7}, "mean_difference": 0.16, "mean_absolute_difference_as_percent_of_the_mean_size": 10.9, "mean_absolute_difference_in_changes_between_members_as_percent_of_their_mean_size": 7.0}}}]}